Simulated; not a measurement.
{"formula": "MgPd4Ga3", "space_group": "R3", "property": "orbital make-up of the electronic states", "method": {"name": "r²SCAN, with Löwdin's projections of the states", "program": "our DFT code", "known_error": "In our tests on 61 crystals, our DFT code and VASP agreed within 0.05 eV on a centre and 1 point on a share nine times in ten, but another choice of orbitals often changes a share by 10 to 60% of itself, and typically moves a centre by 0.1 eV, or by 0.3 for an early metal's d and 0.7 for a metal's p."}, "notes": ["Our DFT code projects the states on free atoms' orbitals, made orthogonal by Löwdin's method, and our own script averages over energy, so counts and shares are approximate.", "A shell's centre is the mean energy of the middle 80% of its filled states, over all its element's atoms, and its marks are the means around their 10% and 90% points. Its count includes its share of the bonds, so a formally empty shell has one too.", "Energies are from the Fermi level, and states are counted down to −12 eV, or −17 for Ga 4s and Ga 4p. A shell may have gaps between its marks, so its centre is a mean and needn't be a level. Weight in a distant band can pull a mark far out, and the centre too.", "Densities of states are of both spins, and are converged to about 5%, except beside narrow peaks and in dips. Those at the Fermi level are averaged over about 0.1 eV, so beside a steep edge they take in its tail.", "The rest of the states lies in shells that aren't named, such as most elements' outer s, or in no orbital, as between the atoms. Most metals' empty p shells aren't projected on, so their neighbours' counts and shares take in part of that weight."], "caution": "The crystal's structure or ground state is in some doubt; see the notes after the results.", "structure": {"cell": {"a": 6.909, "c": 8.71}, "sites": [["Mg", "3a", 0, 0, 0], ["Pd", "3a", 0, 0, 0.3054], ["Pd", "9b", 0.0225, 0.7608, 0.7677], ["Ga", "9b", 0.0985, 0.39, 0.2079]], "relaxed_in": "r²SCAN", "starting_structure": "a guess, made by putting other elements into another crystal's structure, and relaxing or resizing it with learned potentials"}, "values": {"filled_shells": {"Pd 4d": {"electrons_per_atom": 9.4, "centre_eV": -3.37, "lower_mark_eV": -5.1, "upper_mark_eV": -1.9}, "Ga 4s": {"electrons_per_atom": 1.2, "centre_eV": -6.8, "lower_mark_eV": -9.3, "upper_mark_eV": -1.4}, "Ga 4p": {"electrons_per_atom": 2.2, "centre_eV": -3.64, "lower_mark_eV": -7.3, "upper_mark_eV": -0.5}}, "states_at_the_fermi_level_per_eV_per_atom": 0.4, "mean_states_per_eV_per_atom_in_ranges_from_the_fermi_level": {"−1.5 to 0 eV": 0.37, "−0.3 to 0 eV": 0.4, "0 to 0.3 eV": 0.4, "0 to 1.5 eV": 0.21}, "shares_at_the_fermi_level_percent": {"Ga 4p": 44, "Pd 4d": 29, "Ga 4s": 11, "the rest": 16}, "states_at_the_fermi_level_per_eV_per_atom_of_its_element": {"Pd 4d": 0.24, "Ga 4s": 0.12, "Ga 4p": 0.47}}, "ground_state": {"method": "r²SCAN", "program": "our DFT code", "energy_above_hull_meV_per_atom": 13, "magnetic_order": "none"}, "notes_on_the_results": {"notes": ["Within 1.5 eV of the Fermi level the density of states, per eV and atom and averaged over about 0.1 eV, is highest (0.44) at +0.05 eV. Within 1.5 eV of the Fermi level it is lowest (0.098) at +0.75 eV.", "The remaining notes are on the crystal's structure and ground state.", "Learned potentials relaxed some other structures of this formula and put them higher, and DFT didn't calculate them, so one may still be lower."]}, "run_times": {"this_property": ["Our DFT code, r²SCAN single point with density of states (8 atoms, 7×7×7 k-mesh, 13×13×13 k-mesh for the density of states): 32 s on 16 vCPUs (AMD EPYC)."]}}